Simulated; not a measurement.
{"material": "I4₁/a SrAu₂O₄(100) on Fm-3m CsF(110)", "family": "junctions of semiconductors and insulators", "design": {"substrate": "CsF", "film": "SrAu2O4", "fit": 1}, "method": "One abrupt interface between two stoichiometric slabs in vacuum, at 0 K, with the film strained to the substrate. Indices are on the axes of each space group's standard setting. Each crystal was relaxed beforehand in r²SCAN+rVV10 in VASP. The learned potential PET-MAD ranked its faces and endings, and with D3 chose the arrangement, and but for magnetic metals and some other magnets set the film's thinning and inner displacements and each slab's far face, which DFT holds as they are. r²SCAN+rVV10 in our DFT code (PAW, 480 eV, dipole correction) relaxed up to 6 Å on each side of the interface, and the same atoms of each slab alone, for up to three pairs of endings. The values are those of the pair with the highest work of separation less the cost of its two cuts, which is the potential's less what the bare slabs gain in DFT. Band edges are those of the unstrained bulk crystals in HSE06, plus any spin–orbit shift from r²SCAN in VASP, lined up by the atoms' potentials in each slab's middle, and followed to the interface along any field there.", "check_against_measurements": {"summary": "The valence offsets were compared with published measurements on 103 pairs, whatever face was measured, and the conduction offsets on 40, many of them derived from measured gaps. They were 0.91 and 0.93 eV off (root mean square). Half of the valence offsets were within 0.38 eV, but 19 missed by over 1 eV, and the worst by 3.9 eV. Sorted afterwards, those with a face that is said to be made neutral by a partly filled plane, or with a warning of a field, did no better than predicting no change, and those with a gap of over 6 eV were about 1.2 eV off. The work and the dipole are unchecked. About a fifth of the library was added after this comparison: most of its magnets, ordered alloys and semimetals, every crystal of over 24 atoms, and those with Pr, Nd or a noble gas.", "properties": {"valence offset": {"bar": "missed, with a mean error in a change of 0.92 eV, against a bar of 0.35 and 1.76 for predicting no change", "least_change_taken_as_resolved": "0.95 eV"}, "conduction offset": {"bar": "missed, with a mean error in a change of 0.70 eV, against a bar of 0.35 and 1.42 for predicting no change", "least_change_taken_as_resolved": "0.95 eV"}}}, "known_limit": "Our DFT code often warns that a k-mesh, which is shifted off Γ, lacks the crystal's symmetry. For 107 bulk crystals with that warning, the HSE06 gaps were within 0.1 eV of VASP's. Its effect on the slabs is untested.", "warnings": ["Nothing tests how far the two crystals would react in time, or whether this interface could be grown. Other faces, endings or oxygen contents can give very different values."], "caution": "Some of these results are doubtful; see the notes after them.", "substrate": {"formula": "CsF", "space_group": "Fm-3m", "lattice_lengths_A": [5.951, 5.951, 5.951], "face": "(110)", "cells_in_the_ending": 1, "outer_planes_before_relaxing": "CsF, CsF at 2.1 Å", "on_the_relaxed_bare_face": "each element's outermost atom lies at a depth of 0.0 Å for Cs and 0.2 Å for F", "hse06_gap_eV": 7.35, "r2scan_rvv10_gap_without_spin_orbit_coupling_eV": 6.09, "spin_orbit_coupling_included": true, "bare_ionisation_energy_eV": 6.72, "bare_electron_affinity_eV": -0.63}, "film": {"formula": "SrAu2O4", "space_group": "I4_1/a", "lattice_lengths_A": [6.176, 6.176, 10.201], "face": "(100)", "cells_in_the_ending": 1, "outer_planes_before_relaxing": "AuO, O at 0.4 Å, O₂ at 0.8 Å, Sr₂Au₂ at 1.7 Å (the cut goes through a plane of Au₂O₂, and leaves it partly filled, with AuO)", "on_the_relaxed_bare_face": "each element's outermost atom lies at a depth of 0.0 Å for O, 0.3 Å for Au and 1.6 Å for Sr", "note": "The lattice lengths are the unstrained crystal's, and the bare levels the strained film's.", "hse06_gap_eV": 3.13, "r2scan_rvv10_gap_without_spin_orbit_coupling_eV": 1.93, "spin_orbit_coupling_included": true, "bare_ionisation_energy_eV": 7.37, "bare_electron_affinity_eV": 4.24}, "fit": "2 cells of SrAu₂O₄(100) on 5 of CsF(110), with [010] along [001], in 125.2 Å² and 258 atoms; the film is strained by +3.1% and −3.6% in the plane and +0.3% along its normal", "values": {"valence_offset_eV": 1.86, "conduction_offset_eV": -2.35, "work_of_separation_J_per_m2": 0.96, "shortest_distance_across_A": 2.04, "interface_dipole_eV": 2.52, "alignment": "straddling (type I), with the lower conduction edge in SrAu₂O₄ and the higher valence edge in SrAu₂O₄"}, "standard_errors": {}, "definitions": {"valence_offset_eV": "The film's valence edge less the substrate's.", "conduction_offset_eV": "The film's conduction edge less the substrate's.", "work_of_separation_J_per_m2": "The energy to part the interface into two relaxed slabs, with the film still strained.", "shortest_distance_across_A": "The shortest distance between an atom of the substrate and one of the film.", "interface_dipole_eV": "How far joining raises the film's levels against the substrate's, from where a common vacuum level puts them."}, "search": ["the learned potential PET-MAD, with D3's dispersion, relaxed 32 placings, and has a work of separation of 0.96 J/m² for this one", "CsF ends, before relaxing and in one cell of its face, in CsF, CsF at 2.1 Å", "SrAu₂O₄ ends, before relaxing and in one cell of its face, in AuO, O at 0.4 Å, O₂ at 0.8 Å, Sr₂Au₂ at 1.7 Å (the cut goes through a plane of Au₂O₂, and leaves it partly filled, with AuO)"], "other_endings": [], "bonding": "shortest distance across 2.04 Å (Au–F, the film's atom first); contacts within 1.17 times their covalent radii and 0.7 Å of both atoms' shortest: Au–F 1.6 per nm² at 2.04–2.08 Å, Sr–F 3.2 per nm² at 2.40–2.57 Å, O–Cs 7.2 per nm² at 2.76–3.20 Å", "structure": {"cell_A": [[0.0, 5.951, 0.0], [-21.039, 0.0, 0.0], [0.0, 0.0, 50.4]], "symbols": "Cs F Cs F Cs F Cs F Cs F Cs F Cs F Cs F Cs F Cs F Cs F Cs F Cs F Cs F Cs F Cs F Cs F Cs F Cs F Cs F Cs F Cs F Cs F Cs F Cs F Cs F Cs F Cs F Cs F Cs F Cs F Cs F Cs F Cs F Cs F Cs F Cs F Cs F Cs F Cs F Cs F Cs F Cs F Cs F Cs F O Au O O O Sr Sr Au Au O O O O Au Au O O O O Sr Sr Au Au O O O O Au Au O O O O Sr Sr Au Au O O O O Au Au O O O O Sr Sr Au Au O O O O Au Au O O O O Sr Sr Au Au O O O O Au Au O O O O Sr Sr Au Au O O O Au O O Au O O O Sr Sr Au Au O O O O Au Au O O O O Sr Sr Au Au O O O O Au Au O O O O Sr Sr Au Au O O O O Au Au O O O O Sr Sr Au Au O O O O Au Au O O O O Sr Sr Au Au O O O O Au Au O O O O Sr Sr Au Au O O O Au O", "substrate_atoms": 90, "positions_from_the_learned_potential_A": [[-16.83, 0.0, 6.67], [-12.61, 2.97, 6.87], [-14.71, 2.98, 8.79], [-14.73, 0.01, 8.64], [-16.84, 5.95, 10.88], [-16.83, 2.97, 10.94], [-14.73, 2.98, 13.01], [-14.73, 0.0, 13.01], [-16.83, 0.0, 15.12], [-16.83, 2.98, 15.12], [-14.73, 2.98, 17.22], [-14.73, 5.95, 17.22], [-16.8, 0.02, 19.33], [-16.87, 2.98, 19.22], [-14.76, 3.18, 21.33], [-14.61, 0.28, 21.16], [-16.83, 0.87, 23.4], [-16.89, 4.06, 22.78], [-12.62, 0.0, 6.67], [-8.4, 2.97, 6.87], [-10.51, 2.98, 8.79], [-10.53, 0.01, 8.64], [-12.64, 5.95, 10.88], [-12.62, 2.97, 10.94], [-10.52, 2.98, 13.01], [-10.52, 0.0, 13.01], [-12.62, 0.0, 15.12], [-12.62, 2.98, 15.12], [-10.52, 2.98, 17.22], [-10.52, 5.95, 17.22], [-12.58, 0.03, 19.24], [-12.49, 3.01, 19.3], [-10.81, 2.81, 21.64], [-10.67, 5.76, 21.44], [-13.09, 5.76, 23.46], [-14.03, 2.43, 24.05], [-8.42, 0.0, 6.67], [-4.2, 2.97, 6.87], [-6.3, 2.98, 8.79], [-6.32, 0.01, 8.64], [-8.43, 5.95, 10.88], [-8.41, 2.97, 10.94], [-6.31, 2.98, 13.01], [-6.31, 0.0, 13.01], [-8.42, 0.0, 15.12], [-8.42, 2.98, 15.12], [-6.31, 2.98, 17.22], [-6.31, 5.95, 17.22], [-8.39, 5.84, 19.44], [-8.5, 2.85, 19.76], [-6.18, 2.89, 21.95], [-6.17, 5.85, 21.59], [-8.48, 5.91, 23.35], [-10.92, 1.38, 24.61], [-4.21, 0.0, 6.67], [-21.03, 2.97, 6.87], [-2.09, 2.98, 8.79], [-2.11, 0.01, 8.64], [-4.22, 5.95, 10.88], [-4.2, 2.97, 10.94], [-2.1, 2.98, 13.01], [-2.1, 0.0, 13.01], [-4.21, 0.0, 15.12], [-4.21, 2.98, 15.12], [-2.1, 2.98, 17.22], [-2.1, 5.95, 17.22], [-4.17, 5.95, 19.48], [-4.29, 2.98, 19.57], [-2.08, 3.08, 21.82], [-2.08, 0.13, 21.53], [-4.01, 0.1, 23.89], [-4.02, 3.16, 23.93], [-0.0, 0.0, 6.67], [-16.82, 2.97, 6.87], [-18.92, 2.98, 8.79], [-18.94, 0.01, 8.64], [-0.01, 5.95, 10.88], [-21.04, 2.97, 10.94], [-18.93, 2.98, 13.01], [-18.93, 0.0, 13.01], [0.0, 0.0, 15.12], [0.0, 2.98, 15.12], [-18.93, 2.98, 17.22], [-18.93, 5.95, 17.22], [-0.09, 0.14, 19.26], [-0.19, 3.14, 19.4], [-18.93, 3.25, 21.26], [-18.98, 0.38, 21.07], [-20.68, 5.95, 23.23], [-1.21, 1.58, 24.94], [-3.18, 1.11, 43.73], [-4.86, 0.11, 43.5], [-6.69, 5.41, 43.3], [-3.9, 4.39, 43.01], [-10.93, 1.4, 42.75], [-8.92, 0.16, 42.14], [-6.02, 3.34, 42.04], [-2.22, 1.69, 42.08], [-2.19, 4.63, 42.04], [-10.89, 4.79, 41.21], [-4.05, 1.97, 41.18], [-6.66, 1.17, 40.77], [-8.3, 4.03, 40.78], [-10.09, 3.09, 40.57], [-4.87, 0.27, 40.52], [-3.08, 5.33, 40.27], [-1.38, 2.27, 40.32], [-9.25, 1.38, 39.93], [-5.68, 4.48, 39.88], [-3.53, 3.13, 38.98], [-11.4, 0.15, 39.02], [-7.49, 4.63, 39.01], [-7.48, 1.65, 39.01], [-5.69, 1.84, 38.1], [-9.28, 4.82, 38.09], [-1.4, 3.99, 37.65], [-3.06, 1.02, 37.64], [-4.86, 0.13, 37.45], [-10.12, 3.11, 37.45], [-8.31, 2.22, 37.26], [-6.66, 5.19, 37.26], [-4.02, 4.37, 36.81], [-10.95, 1.4, 36.81], [-8.81, 0.13, 35.9], [-6.16, 3.1, 35.9], [-2.23, 1.62, 35.9], [-2.23, 4.59, 35.9], [-10.95, 4.82, 35.0], [-4.02, 1.84, 35.0], [-6.66, 1.02, 34.55], [-8.32, 4.0, 34.55], [-10.12, 3.1, 34.36], [-4.86, 0.13, 34.35], [-3.05, 5.19, 34.16], [-1.4, 2.21, 34.16], [-9.28, 1.39, 33.71], [-5.69, 4.37, 33.71], [-3.55, 3.1, 32.81], [-11.42, 0.13, 32.81], [-7.49, 4.59, 32.81], [-7.49, 1.62, 32.81], [-5.69, 1.84, 31.9], [-9.28, 4.82, 31.9], [-1.4, 3.99, 31.46], [-3.06, 1.02, 31.45], [-4.86, 0.13, 31.26], [-10.12, 3.11, 31.26], [-8.31, 2.22, 31.07], [-6.66, 5.19, 31.06], [-4.02, 4.37, 30.61], [-10.95, 1.39, 30.63], [-8.76, 0.11, 29.73], [-6.1, 3.08, 29.66], [-2.23, 1.6, 29.7], [-2.23, 4.56, 29.71], [-10.92, 4.73, 28.88], [-3.98, 1.83, 28.74], [-6.6, 0.93, 28.37], [-8.3, 3.86, 28.49], [-10.1, 3.0, 28.22], [-4.78, 0.1, 28.1], [-3.0, 5.12, 27.92], [-1.43, 2.18, 27.96], [-9.24, 1.33, 27.54], [-5.55, 4.35, 27.42], [-3.57, 3.06, 26.36], [-11.25, 5.95, 26.75], [-7.41, 4.54, 26.69], [-7.39, 1.54, 26.61], [-5.6, 1.53, 25.82], [-9.21, 4.78, 25.83], [-1.42, 4.24, 25.21], [-10.05, 3.12, 25.23], [-8.21, 2.32, 24.93], [-13.7, 1.11, 43.73], [-15.38, 0.11, 43.5], [-17.21, 5.41, 43.3], [-14.42, 4.39, 43.01], [-0.41, 1.4, 42.75], [-19.44, 0.16, 42.14], [-16.54, 3.34, 42.04], [-12.74, 1.69, 42.08], [-12.71, 4.63, 42.04], [-0.38, 4.79, 41.21], [-14.57, 1.97, 41.18], [-17.18, 1.17, 40.77], [-18.82, 4.03, 40.78], [-20.61, 3.09, 40.57], [-15.39, 0.27, 40.52], [-13.6, 5.33, 40.27], [-11.9, 2.27, 40.32], [-19.77, 1.38, 39.93], [-16.2, 4.48, 39.88], [-14.05, 3.13, 38.98], [-0.88, 0.15, 39.02], [-18.01, 4.63, 39.01], [-18.0, 1.65, 39.01], [-16.21, 1.84, 38.1], [-19.8, 4.82, 38.09], [-11.92, 3.99, 37.65], [-13.58, 1.02, 37.64], [-15.38, 0.13, 37.45], [-20.64, 3.11, 37.45], [-18.83, 2.22, 37.26], [-17.18, 5.19, 37.26], [-14.54, 4.37, 36.81], [-0.43, 1.4, 36.81], [-19.33, 0.13, 35.9], [-16.68, 3.1, 35.9], [-12.75, 1.62, 35.9], [-12.74, 4.59, 35.9], [-0.43, 4.82, 35.0], [-14.54, 1.84, 35.0], [-17.18, 1.02, 34.55], [-18.84, 4.0, 34.55], [-20.64, 3.1, 34.36], [-15.38, 0.13, 34.35], [-13.57, 5.19, 34.16], [-11.92, 2.21, 34.16], [-19.8, 1.39, 33.71], [-16.21, 4.37, 33.71], [-14.07, 3.1, 32.81], [-0.9, 0.13, 32.81], [-18.01, 4.59, 32.81], [-18.0, 1.62, 32.81], [-16.21, 1.84, 31.9], [-19.8, 4.82, 31.9], [-11.92, 3.99, 31.46], [-13.58, 1.02, 31.45], [-15.38, 0.13, 31.26], [-20.64, 3.11, 31.26], [-18.83, 2.22, 31.07], [-17.18, 5.19, 31.06], [-14.54, 4.37, 30.6], [-0.44, 1.39, 30.63], [-19.28, 0.09, 29.77], [-16.62, 3.09, 29.65], [-12.74, 1.59, 29.7], [-12.75, 4.56, 29.69], [-0.39, 4.74, 28.91], [-14.5, 1.83, 28.74], [-17.17, 0.93, 28.43], [-18.85, 3.86, 28.45], [-20.65, 3.01, 28.24], [-15.35, 0.11, 28.11], [-13.56, 5.13, 27.91], [-11.91, 2.14, 27.96], [-19.87, 1.27, 27.66], [-16.14, 4.38, 27.41], [-14.16, 3.02, 26.39], [-0.76, 5.93, 26.79], [-17.98, 4.46, 26.6], [-18.09, 1.48, 26.72], [-16.29, 1.7, 26.0], [-19.74, 4.66, 25.64], [-11.83, 4.01, 25.42], [-20.84, 3.09, 25.27], [-19.19, 1.88, 25.05]], "relaxed_positions_A": [[-16.83, 0.0, 6.67], [-12.61, 2.97, 6.87], [-14.71, 2.98, 8.79], [-14.73, 0.01, 8.64], [-16.84, 5.95, 10.88], [-16.83, 2.97, 10.94], [-14.73, 2.98, 13.01], [-14.73, 0.0, 13.01], [-16.83, 0.0, 15.12], [-16.83, 2.98, 15.12], [-14.73, 2.98, 17.22], [-14.73, 5.95, 17.22], [-16.8, 0.03, 19.31], [-16.85, 3.0, 19.23], [-14.75, 3.19, 21.33], [-14.63, 0.27, 21.17], [-16.8, 0.88, 23.33], [-16.88, 4.05, 22.83], [-12.62, 0.0, 6.67], [-8.4, 2.97, 6.87], [-10.51, 2.98, 8.79], [-10.53, 0.01, 8.64], [-12.64, 5.95, 10.88], [-12.62, 2.97, 10.94], [-10.52, 2.98, 13.01], [-10.52, 0.0, 13.01], [-12.62, 0.0, 15.12], [-12.62, 2.98, 15.12], [-10.52, 2.98, 17.22], [-10.52, 5.95, 17.22], [-12.6, 0.02, 19.24], [-12.5, 3.01, 19.32], [-10.75, 2.83, 21.58], [-10.66, 5.79, 21.44], [-13.06, 5.76, 23.44], [-14.05, 2.38, 24.07], [-8.42, 0.0, 6.67], [-4.2, 2.97, 6.87], [-6.3, 2.98, 8.79], [-6.32, 0.01, 8.64], [-8.43, 5.95, 10.88], [-8.41, 2.97, 10.94], [-6.31, 2.98, 13.01], [-6.31, 0.0, 13.01], [-8.42, 0.0, 15.12], [-8.42, 2.98, 15.12], [-6.31, 2.98, 17.22], [-6.31, 5.95, 17.22], [-8.38, 5.87, 19.4], [-8.47, 2.89, 19.71], [-6.17, 2.92, 21.94], [-6.16, 5.89, 21.59], [-8.48, 5.93, 23.31], [-10.93, 1.39, 24.6], [-4.21, 0.0, 6.67], [-21.03, 2.97, 6.87], [-2.09, 2.98, 8.79], [-2.11, 0.01, 8.64], [-4.22, 5.95, 10.88], [-4.2, 2.97, 10.94], [-2.1, 2.98, 13.01], [-2.1, 0.0, 13.01], [-4.21, 0.0, 15.12], [-4.21, 2.98, 15.12], [-2.1, 2.98, 17.22], [-2.1, 5.95, 17.22], [-4.18, 5.95, 19.45], [-4.26, 2.98, 19.58], [-2.1, 3.08, 21.77], [-2.07, 0.12, 21.51], [-3.97, 0.1, 23.84], [-4.03, 3.17, 23.92], [-0.0, 0.0, 6.67], [-16.82, 2.97, 6.87], [-18.92, 2.98, 8.79], [-18.94, 0.01, 8.64], [-0.01, 5.95, 10.88], [-21.04, 2.97, 10.94], [-18.93, 2.98, 13.01], [-18.93, 0.0, 13.01], [0.0, 0.0, 15.12], [0.0, 2.98, 15.12], [-18.93, 2.98, 17.22], [-18.93, 5.95, 17.22], [-0.08, 0.13, 19.26], [-0.17, 3.13, 19.39], [-18.91, 3.26, 21.26], [-18.96, 0.39, 21.09], [-20.68, 5.95, 23.2], [-1.21, 1.58, 24.92], [-3.19, 1.1, 43.69], [-4.86, 0.1, 43.46], [-6.7, 5.4, 43.26], [-3.91, 4.38, 42.98], [-10.93, 1.39, 42.71], [-8.92, 0.15, 42.1], [-6.02, 3.33, 42.01], [-2.23, 1.68, 42.05], [-2.2, 4.62, 42.0], [-10.9, 4.78, 41.17], [-4.05, 1.96, 41.15], [-6.66, 1.16, 40.74], [-8.3, 4.02, 40.75], [-10.09, 3.08, 40.54], [-4.88, 0.26, 40.49], [-3.08, 5.32, 40.24], [-1.39, 2.26, 40.29], [-9.26, 1.37, 39.89], [-5.68, 4.47, 39.85], [-3.53, 3.12, 38.95], [-11.4, 0.14, 38.98], [-7.49, 4.62, 38.98], [-7.49, 1.64, 38.98], [-5.69, 1.83, 38.06], [-9.28, 4.81, 38.06], [-1.4, 3.98, 37.61], [-3.06, 1.01, 37.61], [-4.86, 0.12, 37.42], [-10.12, 3.1, 37.42], [-8.31, 2.21, 37.22], [-6.66, 5.18, 37.22], [-4.02, 4.36, 36.77], [-10.96, 1.39, 36.77], [-8.81, 0.12, 35.87], [-6.16, 3.09, 35.87], [-2.23, 1.61, 35.87], [-2.23, 4.58, 35.87], [-10.95, 4.81, 34.96], [-4.02, 1.83, 34.96], [-6.66, 1.01, 34.52], [-8.32, 3.99, 34.51], [-10.12, 3.09, 34.32], [-4.86, 0.12, 34.32], [-3.06, 5.18, 34.13], [-1.4, 2.2, 34.13], [-9.28, 1.38, 33.68], [-5.7, 4.36, 33.67], [-3.55, 3.09, 32.77], [-11.42, 0.12, 32.77], [-7.49, 4.58, 32.77], [-7.49, 1.61, 32.77], [-5.69, 1.83, 31.87], [-9.28, 4.81, 31.87], [-1.4, 3.98, 31.42], [-3.06, 1.01, 31.42], [-4.86, 0.12, 31.23], [-10.12, 3.1, 31.22], [-8.31, 2.21, 31.03], [-6.66, 5.18, 31.03], [-4.03, 4.36, 30.58], [-10.95, 1.38, 30.6], [-8.77, 0.11, 29.71], [-6.1, 3.06, 29.65], [-2.23, 1.59, 29.67], [-2.23, 4.55, 29.68], [-10.92, 4.73, 28.85], [-3.98, 1.8, 28.69], [-6.6, 0.93, 28.32], [-8.3, 3.88, 28.46], [-10.09, 3.01, 28.19], [-4.79, 0.08, 28.08], [-3.01, 5.11, 27.89], [-1.41, 2.17, 27.94], [-9.23, 1.34, 27.52], [-5.59, 4.33, 27.41], [-3.55, 3.06, 26.35], [-11.25, 5.96, 26.74], [-7.43, 4.55, 26.67], [-7.41, 1.54, 26.57], [-5.66, 1.53, 25.73], [-9.21, 4.8, 25.8], [-1.43, 4.22, 25.22], [-10.05, 3.13, 25.2], [-8.22, 2.32, 24.9], [-13.71, 1.1, 43.69], [-15.38, 0.1, 43.46], [-17.22, 5.4, 43.26], [-14.43, 4.38, 42.98], [-0.41, 1.39, 42.71], [-19.44, 0.15, 42.1], [-16.54, 3.33, 42.01], [-12.75, 1.68, 42.05], [-12.72, 4.62, 42.0], [-0.38, 4.78, 41.17], [-14.57, 1.96, 41.15], [-17.18, 1.16, 40.74], [-18.82, 4.02, 40.75], [-20.61, 3.08, 40.54], [-15.39, 0.26, 40.49], [-13.6, 5.32, 40.24], [-11.91, 2.26, 40.29], [-19.78, 1.37, 39.89], [-16.2, 4.47, 39.85], [-14.05, 3.12, 38.95], [-0.88, 0.14, 38.98], [-18.01, 4.62, 38.98], [-18.01, 1.64, 38.98], [-16.21, 1.83, 38.06], [-19.8, 4.81, 38.06], [-11.92, 3.98, 37.61], [-13.58, 1.01, 37.61], [-15.38, 0.12, 37.42], [-20.64, 3.1, 37.42], [-18.83, 2.21, 37.22], [-17.18, 5.18, 37.22], [-14.54, 4.36, 36.77], [-0.44, 1.39, 36.77], [-19.33, 0.12, 35.87], [-16.68, 3.09, 35.87], [-12.75, 1.61, 35.87], [-12.75, 4.58, 35.87], [-0.43, 4.81, 34.96], [-14.54, 1.83, 34.96], [-17.18, 1.01, 34.52], [-18.84, 3.99, 34.51], [-20.64, 3.09, 34.32], [-15.38, 0.12, 34.32], [-13.57, 5.18, 34.13], [-11.92, 2.2, 34.13], [-19.8, 1.38, 33.68], [-16.21, 4.36, 33.67], [-14.07, 3.09, 32.77], [-0.9, 0.12, 32.77], [-18.01, 4.58, 32.77], [-18.01, 1.61, 32.77], [-16.21, 1.83, 31.87], [-19.8, 4.81, 31.87], [-11.92, 3.98, 31.42], [-13.58, 1.01, 31.42], [-15.38, 0.12, 31.23], [-20.64, 3.1, 31.22], [-18.83, 2.21, 31.03], [-17.18, 5.18, 31.03], [-14.55, 4.36, 30.57], [-0.44, 1.38, 30.6], [-19.28, 0.08, 29.75], [-16.62, 3.07, 29.64], [-12.74, 1.58, 29.67], [-12.75, 4.55, 29.67], [-0.39, 4.73, 28.87], [-14.5, 1.79, 28.7], [-17.17, 0.93, 28.37], [-18.84, 3.87, 28.43], [-20.64, 3.01, 28.21], [-15.36, 0.09, 28.08], [-13.56, 5.12, 27.88], [-11.9, 2.14, 27.94], [-19.86, 1.27, 27.64], [-16.17, 4.34, 27.41], [-14.12, 3.01, 26.39], [-0.77, 5.94, 26.78], [-18.0, 4.44, 26.59], [-18.1, 1.47, 26.66], [-16.33, 1.72, 25.91], [-19.74, 4.65, 25.63], [-11.82, 3.99, 25.42], [-20.85, 3.08, 25.24], [-19.21, 1.89, 25.02]], "largest_force_eV_per_A": 0.07}, "notes_on_the_results": {"warnings": ["Alone, the slab of SrAu₂O₄ has states deep in its gap, as a face that isn't fully reconstructed does. Its bare levels, the dipole and the work may therefore be far from a real surface's, and so may the line-up where the crystals hardly bond.", "The joined cell has next to no gap in r²SCAN, so the offsets depend on how the states there are filled.", "The joined cell has rearranged, moving an atom of F in CsF by 3.2 Å, and another search could end elsewhere."]}, "run_times": ["structure search with the learned potential PET-MAD and D3 (258 atoms): 824 s on 16 vCPUs (AMD EPYC).", "r²SCAN+rVV10 potentials and edges of a bulk crystal in our DFT code, 2 runs (2 to 14 atoms): 6 to 7 s each on 16 vCPUs (AMD EPYC).", "HSE06 band edges of a bulk crystal in our DFT code, 2 runs (2 to 14 atoms): 6 to 14 s each on 16 vCPUs (AMD EPYC).", "r²SCAN+rVV10 relaxation of a slab in our DFT code (258 atoms): 939 s on 60 vCPUs (Intel Xeon).", "r²SCAN+rVV10 single point of a slab in our DFT code (258 atoms): 415 s on 60 vCPUs (AMD EPYC).", "r²SCAN+rVV10 relaxation of a slab in our DFT code, 2 runs (90 to 168 atoms): 233 to 684 s each on 16 vCPUs (AMD EPYC, Intel Xeon).", "r²SCAN+rVV10 single point of a slab in our DFT code, 2 runs (90 to 168 atoms): 143 to 230 s each on 16 vCPUs (AMD EPYC, Intel Xeon)."]}